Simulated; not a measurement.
{"capacitor": "A film of wurtzite Al₀.₆₇Sc₀.₃₃N (0001), 8 cation planes thick, at the polar bulk's lattice, between Ta-ended TaC(111) electrodes", "model": "It's a periodic stack at 0 K, which starts as one domain with abrupt, coherent interfaces, though the search may move their outermost anions. One slab of the electrode joins the film's top to the next image's bottom, which shorts the capacitor. The cell's area is 27.6 Å², each plane has 3 of the film's cations, and the electrodes are strained onto it. The alloy is one ordered arrangement, with the same composition in every layer, and its rarer cations in zigzag chains of neighbours across the film, so its gap can differ from a random alloy's. Unless a change is named, the film starts stoichiometric, in whole bilayers. Polarisation is counted from the flat, layered form's, so it points to the metal-polar face.", "method": "Plane-wave PAW DFT in VASP 6.6.1 at 520 eV, with 6 irreducible k-points, Gaussian smearing of 0.15 eV and no spin. For each face the learned potential PET-MAD proposed structures, from a basin-hopping search of the registry and the outermost atoms' places, at one orientation of the electrode. The whole stack's atoms and its third cell vector were then relaxed in r²SCAN+rVV10, with PET-MAD proposing the steps. Every other method is a single point on that structure. A barrier is the distance from the Fermi level to the film's band edge, extrapolated to its outermost cations along the straight line of the electrostatic potential at its middle's atoms, whose slope is the field. In a polar (001) fluorite that line is fitted with a tail from each face, which falls to 31% a plane, so its field is the one that the middle would have without the faces' distortions. r²SCAN+rVV10's edges are those of a crystal that repeats the film's middle, on a Γ-centred mesh and without spin–orbit coupling. Each other method's edges are those, moved by its difference from r²SCAN+rVV10 in the bulk. r²SCAN+rVV10, PBEsol, LDA and RPBE, whose gaps are too small, are each self-consistent in the whole stack, as is TASK, whose gap is wider. The values with HSE06's edges keep r²SCAN+rVV10's potential and Fermi level in the stack. Here HSE06 is also self-consistent in the whole stack, electrode included, on a coarser mesh of 2 irreducible k-points. Its difference from r²SCAN+rVV10 on that mesh is added to r²SCAN+rVV10's values on the usual one. A hybrid isn't reliable in metals, so neither HSE06 value is a reference for the other. As a second code, Quantum ESPRESSO 7.5 repeats PBEsol on the same structure and k-points, with PseudoDojo's norm-conserving pseudopotentials at 84 Ry.", "known_errors": "These ideal interfaces miss our marks against measured ones, which are rough, oxidised and full of defects. Our 52 barriers with HSE06's edges are a mean of 0.6 eV (28%) off, counting three that we couldn't calculate as wholly wrong, and their changes between electrodes 0.47 eV (94%), with 71% of signs right. In GaN the Fermi level always came out too near the valence band, by up to 1.2 eV. In our own tests, HSE06 in the whole stack differed from its edges alone by a mean of 0.15 eV, and by up to 0.7 (25%). An electrode twice as thick moved two stacks' barriers by up to 0.07 eV (3%), and Quantum ESPRESSO matched VASP's PBEsol barriers to a mean of 0.01 eV (under 1%). Faces of nearly the same energy can have very different barriers, and the search can miss a lower one. Between HfO₂, Hf₀.₅Zr₀.₅O₂ and ZrO₂ on one electrode, beyond the usual shift between those films, 30% of the barriers differed by over 0.25 eV (14% of their mean), and the worst by 2.5 eV, which can reverse the change on switching. So such a difference may come from the face that was found, and not from the film or electrode.", "numerical_checks": "The relaxation took 5 DFT points, and left a largest force of 0.027 eV/Å. A single point with spin ended with moments of up to 0.14 µB, on Ta, and an energy 0.016 eV a cell lower. A finer k-mesh moves PBEsol's barriers by up to 0.014 eV (0.5% of its gap), and the voltage across the film from -1.113 to -1.133 V (by 2%). Spin moves r²SCAN+rVV10's barriers by up to 0.016 eV (0.5% of its gap), and the voltage across the film from -1.234 to -1.240 V (by 0%).", "doubts": ["Some of these results are doubtful; see the notes after them."], "the_film's_bulk": {"lattice": "stress-free", "atoms_in_its_cell": 12, "that_cell's_r²SCAN+rVV10_edges_A": [5.636, 5.657, 4.96], "angles_deg": [90.0, 90.0, 119.9], "gaps_eV": {"r²SCAN+rVV10": 3.28, "PBEsol": 2.8, "LDA": 2.75, "RPBE": 2.94, "TASK": 3.93, "HSE06": 4.2}, "the_polar_phase's_r²SCAN+rVV10_polarisation_across_the_film_uC_per_cm2": 106.3, "its_PBEsol_optical_permittivity": 5.7}, "the_electrodes": {"crystal": "rock-salt TaC", "face": "Ta-ended TaC(111)", "r²SCAN+rVV10_bulk_a_b_c_A": [4.454, 4.454, 4.454], "principal_strains_to_fit_the_film_percent": [3.8, 3.3], "atomic_planes": 7, "atoms_in_its_first_plane": {"Ta": 3}}, "outcome_polarised_upwards": "It stays polar, with 91% of the bulk's polarisation across its middle.", "barriers_at_the_bottom_and_top_eV": {"HSE06's edges on r²SCAN+rVV10's line-up": {"for_electrons": [1.22, -0.02], "for_holes": [2.61, 3.85]}, "r²SCAN+rVV10": {"for_electrons": [0.88, -0.35], "for_holes": [2.04, 3.27]}, "PBEsol": {"for_electrons": [0.68, -0.43], "for_holes": [1.75, 2.87]}, "LDA": {"for_electrons": [0.64, -0.45], "for_holes": [1.74, 2.83]}, "RPBE": {"for_electrons": [0.75, -0.38], "for_holes": [1.83, 2.96]}, "TASK": {"for_electrons": [1.17, -0.16], "for_holes": [2.39, 3.72]}, "HSE06 in the whole stack": {"for_electrons": [1.28, -0.14], "for_holes": [2.55, 3.97]}, "PBEsol in Quantum ESPRESSO": {"for_electrons": [0.68, -0.42], "for_holes": [1.76, 2.87]}}, "upward_field_in_the_film_MV_per_cm": {"r²SCAN+rVV10": -7.2, "PBEsol": -6.5, "LDA": -6.3, "RPBE": -6.6, "TASK": -7.7, "HSE06 in the whole stack": -8.3, "PBEsol in Quantum ESPRESSO": -6.4}, "barriers_on_the_coarser_mesh_eV": {"r²SCAN+rVV10": {"for_electrons": [0.98, -0.47], "for_holes": [1.94, 3.39]}, "HSE06": {"for_electrons": [1.38, -0.26], "for_holes": [2.45, 4.09]}}, "notes_on_the_results": {"doubts": ["In this stack, in r²SCAN+rVV10 a band edge at a face is past the Fermi level, so carriers have spilled into the film. "]}, "run_times": ["search for an interface's structure with the learned potential PET-MAD, 2 runs (45 atoms): 131 to 174 s each on 32 vCPUs (AMD EPYC).", "first relaxation of a capacitor with the learned potential PET-MAD (69 atoms): 11 s on 8 vCPUs (AMD EPYC).", "PBEsol single points of a capacitor, and of a crystal that repeats its film's middle, in Quantum ESPRESSO (69 atoms): 786 s on 32 vCPUs (AMD EPYC)."]}